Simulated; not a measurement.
{"material": "I4/mmm TiAl₃(112) on C2/c Ta₂O₅(100)", "family": "metals on semiconductors and insulators", "design": {"substrate": "Ta2O5", "film": "TiAl3", "fit": 1}, "method": "One abrupt interface between two stoichiometric slabs in vacuum, at 0 K, with the film strained to the substrate. Indices are on the axes of each space group's standard setting. Each crystal was relaxed beforehand in r²SCAN+rVV10 in VASP. The learned potential PET-MAD ranked its faces and endings, and with D3 chose the arrangement, and but for magnetic metals and some other magnets set the film's thinning and inner displacements and each slab's far face, which DFT holds as they are. r²SCAN+rVV10 in our DFT code (PAW, 480 eV, dipole correction) relaxed up to 6 Å on each side of the interface, and the same atoms of each slab alone, for up to three pairs of endings. The values are those of the pair with the highest work of separation less the cost of its two cuts, which is the potential's less what the bare slabs gain in DFT. Band edges are those of the unstrained bulk crystals in HSE06, plus any spin–orbit shift from r²SCAN in VASP, lined up by the atoms' potentials in each slab's middle, and followed to the interface along any field there.", "check_against_measurements": {"summary": "The barriers were compared with published measurements on 249 pairs, whatever face was measured and with a pair's two barriers related by its measured gap, and were 0.45 eV off for electrons and 0.53 for holes (root mean square), with the largest misses on wide gaps. Their differences between two substrates under one metal beat predicting none, though for electrons only narrowly without the gaps of over 5 eV, but those between two metals on one substrate didn't: they were 0.44 eV off against 0.38, though 70% of those measured at 0.2 eV or more had the right sign. The works were compared with those of 62 pairs, mostly from liquid drops on ceramics or glass and then raised by 28% (the median by which the solid metals' calculated surface energies exceed their liquids' measured surface tensions), and were 0.76 J/m² too high on average, most of all on nitrides, SiC and diamond, and their differences were worse than predicting none (1.04 against 0.54 J/m²). The dipole is unchecked. Where two metals' barriers were calculated to differ by 0.65 eV or more, the measured difference was typically a third of that, so a ranking of metals is the calculation's, and may not hold in real contacts. The 25 electron barriers that were calculated at 0.6 eV or less, with 1.5 eV or more for holes, were 0.5 eV too low on average. About a fifth of the library was added after this comparison: most of its magnets, ordered alloys and semimetals, every crystal of over 24 atoms, and those with Pr, Nd or a noble gas. Eleven electron barriers with those metals, seven of them Cr's, were then 0.77 eV off, or 0.43 without Cr on BN, which was 2.2 eV too low. Three more were stopped unfinished.", "properties": {"electron barrier": {"bar": "missed, with an error in a change of substrate of 0.63 eV, against a bar of 0.40 and 1.31 for predicting no change", "least_change_taken_as_resolved": "0.65 eV"}, "hole barrier": {"bar": "missed, with an error in a change of substrate of 0.80 eV, against a bar of 0.40 and 1.71 for predicting no change", "least_change_taken_as_resolved": "0.8 eV"}}, "failed": {"a barrier's change between two metals on one substrate": "an error of 0.44 eV, against a bar of 0.40 and 0.38 for predicting no change", "work of separation": "an error in a change of 1.04 J/m², against a bar of 0.45 and 0.54 for predicting no change"}}, "known_limit": "Against measurements of liquid metals on crystals with a gap, this method's works of separation did worse than predicting no change. They are those of ideal, clean faces, and can be many times the measured ones, above all on diamond, SiC and nitrides. Our DFT code often warns that a k-mesh, which is shifted off Γ, lacks the crystal's symmetry. For 107 bulk crystals with that warning, the HSE06 gaps were within 0.1 eV of VASP's. Its effect on the slabs is untested.", "warnings": ["This is the B form of Ta₂O₅, which is made under pressure, and not the form of usual films.", "Nothing tests how far the two crystals would react in time, or whether this interface could be grown. Other faces, endings or oxygen contents can give very different values."], "caution": "Some of these results are doubtful; see the notes after them.", "substrate": {"formula": "Ta2O5", "space_group": "C2/c", "lattice_lengths_A": [12.798, 4.838, 5.511], "face": "(100)", "cells_in_the_ending": 1, "outer_planes_before_relaxing": "O₂, Ta₂ at 0.8 Å, O₂ at 1.2 Å, O₂ at 2.5 Å", "on_the_relaxed_bare_face": "each element's outermost atom lies at a depth of 0.0 Å for O and 0.8 Å for Ta", "hse06_gap_eV": 4.69, "r2scan_rvv10_gap_without_spin_orbit_coupling_eV": 3.68, "spin_orbit_coupling_included": true, "bare_ionisation_energy_eV": 8.86, "bare_electron_affinity_eV": 4.17}, "film": {"formula": "TiAl3", "space_group": "I4/mmm", "lattice_lengths_A": [3.816, 3.816, 8.548], "face": "(112)", "cells_in_the_ending": 1, "outer_planes_before_relaxing": "TiAl₃, TiAl₃ at 2.3 Å", "on_the_relaxed_bare_face": "each element's outermost atom lies at a depth of 0.0 Å for Al and 0.2 Å for Ti", "note": "The lattice lengths are the unstrained crystal's, and the bare levels the strained film's.", "bare_work_function_eV": 4.26}, "fit": "1 cell of TiAl₃(112) on 1 of Ta₂O₅(100), with [11-1] along [010], in 26.7 Å² and 66 atoms; the film is strained by +2.1% and −4.3% in the plane and +0.7% along its normal", "values": {"electron_barrier_eV": 0.34, "hole_barrier_eV": 4.34, "work_of_separation_J_per_m2": 1.63, "shortest_distance_across_A": 1.88, "interface_dipole_eV": -0.26}, "standard_errors": {"electron_barrier_eV": 0.2, "hole_barrier_eV": 0.2, "interface_dipole_eV": 0.2}, "definitions": {"electron_barrier_eV": "The substrate's conduction edge less the Fermi level.", "hole_barrier_eV": "The Fermi level less the substrate's valence edge.", "work_of_separation_J_per_m2": "The energy to part the interface into two relaxed slabs, with the film still strained.", "shortest_distance_across_A": "The shortest distance between an atom of the substrate and one of the film.", "interface_dipole_eV": "How far joining raises the film's levels against the substrate's, from where a common vacuum level puts them.", "standard_errors": "Rough allowances for tied endings, a field in a slab, charge in r²SCAN's bands or a semimetal's gap on the k-mesh. They aren't statistical, and leave out the method's own error."}, "search": ["the learned potential PET-MAD, with D3's dispersion, relaxed 32 placings, and has a work of separation of 1.70 J/m² for this one", "Ta₂O₅ ends, before relaxing and in one cell of its face, in O₂, Ta₂ at 0.8 Å, O₂ at 1.2 Å, O₂ at 2.5 Å", "TiAl₃ ends, before relaxing and in one cell of its face, in TiAl₃, TiAl₃ at 2.3 Å"], "other_endings": [], "bonding": "shortest distance across 1.88 Å (Al–O, the film's atom first); contacts within 1.17 times their covalent radii and 0.7 Å of both atoms' shortest: Al–O 3.8 per nm² at 1.88 Å, Ti–O 3.8 per nm² at 1.98 Å, Al–Ta 7.5 per nm² at 3.16–3.31 Å", "structure": {"cell_A": [[4.838, 0.0, 0.0], [0.0, 5.511, 0.0], [0.0, 0.0, 44.8]], "symbols": "O O Ta Ta O O O O O O Ta Ta O O O O Ta Ta O O O O O O Ta Ta O O O O Ta Ta O O O O O O Ta Ta O O Ti Al Al Al Ti Al Al Al Ti Al Al Al Ti Al Al Al Ti Al Al Al Ti Al Al Al", "substrate_atoms": 42, "positions_from_the_learned_potential_A": [[0.14, 5.14, 6.8], [4.69, 2.39, 6.8], [1.07, 3.65, 7.61], [3.75, 0.89, 7.61], [2.27, 2.12, 7.62], [2.56, 4.88, 7.62], [4.34, 0.99, 9.4], [0.49, 3.74, 9.41], [2.7, 2.86, 10.74], [2.14, 0.11, 10.74], [3.64, 1.34, 11.14], [1.2, 4.09, 11.14], [4.49, 5.05, 11.95], [0.35, 2.29, 11.95], [2.77, 1.22, 13.06], [2.07, 3.98, 13.06], [3.61, 4.94, 13.87], [1.23, 2.19, 13.87], [4.56, 3.41, 14.26], [0.27, 0.66, 14.26], [1.96, 2.55, 15.61], [2.88, 5.3, 15.61], [0.27, 4.44, 16.95], [4.56, 1.68, 16.95], [1.23, 2.91, 17.34], [3.61, 0.15, 17.34], [2.07, 1.12, 18.15], [2.77, 3.88, 18.15], [0.35, 2.8, 19.28], [4.49, 0.04, 19.28], [1.21, 0.98, 20.03], [3.63, 3.74, 20.04], [2.14, 4.98, 20.49], [2.69, 2.23, 20.49], [4.37, 4.12, 21.81], [0.44, 1.36, 21.79], [2.63, 0.39, 23.35], [2.19, 3.14, 23.36], [3.66, 4.32, 23.53], [1.14, 1.56, 23.51], [4.63, 2.74, 24.38], [0.19, 5.51, 24.41], [2.78, 2.78, 37.88], [2.66, 0.03, 38.0], [0.31, 4.13, 37.92], [0.31, 1.44, 37.92], [4.18, 0.03, 35.63], [4.19, 2.78, 35.61], [1.76, 1.39, 35.64], [1.76, 4.17, 35.64], [0.76, 2.78, 33.34], [0.76, 0.03, 33.34], [3.18, 4.15, 33.34], [3.18, 1.41, 33.34], [2.14, 0.03, 31.04], [2.14, 2.78, 31.04], [4.55, 1.39, 31.04], [4.56, 4.17, 31.04], [3.55, 2.78, 28.74], [3.53, 0.02, 28.78], [1.11, 4.15, 28.76], [1.11, 1.41, 28.77], [0.06, 0.03, 26.38], [0.12, 2.8, 26.24], [2.5, 1.41, 26.56], [2.53, 4.2, 26.55]], "relaxed_positions_A": [[0.14, 5.14, 6.8], [4.69, 2.39, 6.8], [1.07, 3.65, 7.61], [3.75, 0.89, 7.61], [2.27, 2.12, 7.62], [2.56, 4.88, 7.62], [4.34, 0.99, 9.4], [0.49, 3.74, 9.41], [2.7, 2.86, 10.74], [2.14, 0.11, 10.74], [3.64, 1.34, 11.14], [1.2, 4.09, 11.14], [4.49, 5.05, 11.95], [0.35, 2.29, 11.95], [2.77, 1.22, 13.06], [2.07, 3.98, 13.06], [3.61, 4.94, 13.87], [1.23, 2.19, 13.87], [4.56, 3.41, 14.26], [0.27, 0.66, 14.26], [1.96, 2.55, 15.61], [2.88, 5.3, 15.61], [0.27, 4.44, 16.95], [4.56, 1.68, 16.95], [1.23, 2.91, 17.34], [3.61, 0.15, 17.34], [2.07, 1.12, 18.15], [2.77, 3.88, 18.15], [0.34, 2.81, 19.26], [4.49, 0.05, 19.26], [1.19, 1.02, 20.06], [3.65, 3.78, 20.08], [2.15, 5.01, 20.48], [2.68, 2.26, 20.48], [4.38, 4.1, 21.82], [0.42, 1.36, 21.79], [2.61, 0.39, 23.33], [2.17, 3.14, 23.38], [3.64, 4.34, 23.56], [1.12, 1.57, 23.53], [4.6, 2.73, 24.38], [0.18, 5.51, 24.38], [2.78, 2.77, 37.87], [2.66, 0.02, 37.99], [0.3, 4.12, 37.91], [0.3, 1.43, 37.92], [4.17, 0.01, 35.62], [4.19, 2.77, 35.6], [1.76, 1.38, 35.63], [1.76, 4.16, 35.63], [0.75, 2.77, 33.33], [0.75, 0.01, 33.33], [3.17, 4.14, 33.33], [3.17, 1.4, 33.33], [2.13, 0.01, 31.03], [2.13, 2.77, 31.03], [4.55, 1.38, 31.03], [4.55, 4.16, 31.04], [3.54, 2.77, 28.67], [3.53, 0.01, 28.75], [1.12, 4.14, 28.74], [1.11, 1.4, 28.76], [0.07, 0.04, 26.36], [0.13, 2.83, 26.22], [2.47, 1.4, 26.54], [2.51, 4.22, 26.51]], "largest_force_eV_per_A": 0.076}, "notes_on_the_results": {"warnings": ["The Fermi level has reached r²SCAN's own conduction band, whose carriers hold it back, so the barriers are less sure. The edges are read just behind the relaxed atoms."]}, "run_times": ["structure search with the learned potential PET-MAD and D3 (66 atoms): 240 s on 16 vCPUs (AMD EPYC).", "r²SCAN+rVV10 potentials and edges of a bulk crystal in our DFT code (14 atoms): 9 s on 16 vCPUs (Intel Xeon).", "HSE06 band edges of a bulk crystal in our DFT code (14 atoms): 10 s on 16 vCPUs (AMD EPYC).", "r²SCAN+rVV10 relaxation of a slab in our DFT code, 3 runs (24 to 66 atoms): 20 to 167 s each on 16 vCPUs (AMD EPYC).", "r²SCAN+rVV10 single point of a slab in our DFT code, 3 runs (24 to 66 atoms): 21 to 100 s each on 16 vCPUs (AMD EPYC)."]}